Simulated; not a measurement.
{"formula": "Rh4Cu2B3", "space_group": "Amm2", "property": "Bader charges", "method": {"name": "r²SCAN, with Bader's analysis of the density", "program": "our DFT code", "known_error": "In our tests on over 100 crystals, our DFT code's and VASP's mean charges of an element differed by 0.01 e in the median, and by about 0.3 e at most, in perchlorates, where our DFT code's match a calculation with all the electrons."}, "notes": ["Sites are numbered by element in the order of the structure's list, and are given only where an element's atoms differ by 0.05 e or more.", "A Bader charge is not an oxidation state: in a salt it's usually smaller, and in an alloy it also counts how the atoms share the space.", "Our own script averages the atoms' charges, and gives any maximum of the density on a bond between two like atoms of a non-metal or metalloid to those atoms.", "Electrons between the atoms, as in an electride, count as an atom's unless the density has a maximum there."], "values": {"mean_charges_e": {"Rh": -0.19, "Cu": 0.12, "B": 0.18}, "charges_of_unlike_sites_e": {"Rh1": -0.13, "Rh2": -0.25, "Rh3": -0.12, "Rh4": -0.25}, "mean_basin_volumes_Å3": {"Rh": 14.0, "Cu": 11.2, "B": 6.7}}, "structure": {"cell": {"a": 2.781, "b": 2.822, "c": 25.151}, "sites": [["Rh", "2a", 0, 0, 0], ["Rh", "2a", 0, 0, 0.4007], ["Rh", "2b", 0.5, 0, 0.1006], ["Rh", "2b", 0.5, 0, 0.7017], ["Cu", "2a", 0, 0, 0.2731], ["Cu", "2b", 0.5, 0, 0.83], ["B", "2a", 0, 0, 0.1691], ["B", "2a", 0, 0, 0.561], ["B", "2b", 0.5, 0, 0.936]], "relaxed_in": "r²SCAN", "starting_structure": "a guess, made by putting other elements into another crystal's structure, and relaxing or resizing it with learned potentials"}, "ground_state": {"method": "r²SCAN", "program": "our DFT code", "energy_above_hull_meV_per_atom": 16, "magnetic_order": "none"}, "run_times": {"this_property": ["Our DFT code, r²SCAN single point with Bader charges (9 atoms, 864 k-points): 77 s on 4 vCPUs (AMD EPYC)."]}}